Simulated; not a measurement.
{"formula": "Ba3ZnIrO6", "space_group": "C2/c", "property": "phonon spectrum", "method": {"name": "harmonic phonons by finite displacements in r²SCAN", "program": "The DFT code for the forces and phonopy 4.13 for the interpolation, with our own scripts for the force constants and sums", "known_error": "In our tests of r²SCAN on magnetic insulators, mostly with a U, the highest optical frequency at Γ, without any longitudinal shift, was typically 1% from the measured one and at worst 35% (17 crystals), and the entropy, which lacks the spins' part, up to 22% too low (4)."}, "notes": ["The force constants are from frozen waves at 6 distinct wavevectors, on a superlattice that is at least 13 Å across.", "The k-mesh stands for a supercell 38 Å across, and not the 48 or more that we aim at in a metal, to keep within our limits on one calculation's memory and time. The softest waves were calculated again with more k-points.", "The sums over the modes are given whether or not the crystal survives to each temperature, and leave out anharmonicity, thermal expansion and the spins' part.", "An instability between the calculated wavevectors could be missed, as could a weak one to a uniform strain.", "The Debye temperature is that of a Debye spectrum with the same mean frequency, and can lie far from the usual one, which rests on the sound waves.", "The dispersion's lines are in the reciprocal axes of the conventional cell, and run from Γ up to the wave that doubles the primitive cell. A point with * is interpolated, which is least sure for the lowest branches, and can make a real mode imaginary. Without the LO–TO splitting, its longitudinal modes may be too low at ζ = 0, and any interpolated point is less sure.", "Wavevectors q are in the reciprocal axes of the conventional cell.", "The values leave out spin–orbit coupling.", "The remaining notes are on the crystal's structure and ground state.", "The magnetic orders were compared without spin–orbit coupling, which is strong on Ir, and can change which is lowest.", "r²SCAN can choose the wrong magnetic order, or give one to a crystal that really has none."], "caution": "Some of these results are doubtful; see the notes after them.", "values": {"has_imaginary_modes": false, "highest_frequency_cm-1": 622, "optical_frequencies_at_gamma_cm-1": [63, 68, 72, 81, 85, 88, 88, 93, 101, 103, 106, 106, 113, 115, 122, 123, 124, 129, 131, 138, 139, 147, 148, 153, 162, 166, 176, 187, 199, 214, 221, 244, 255, 265, 268, 282, 288, 302, 321, 324, 328, 332, 336, 352, 365, 368, 370, 385, 422, 434, 447, 461, 464, 467, 474, 483, 504, 515, 517, 535, 544, 546, 622], "frequencies_at_zone_boundary_cm-1": {"q = (1, 0, 0)": [30, 54, 70, 74, 75, 76, 79, 82, 83, 84, 85, 93, 94, 103, 110, 111, 114, 123, 124, 127, 129, 130, 139, 140, 144, 145, 156, 158, 162, 180, 181, 199, 201, 218, 247, 263, 268, 270, 276, 278, 282, 324, 329, 344, 346, 346, 352, 355, 360, 381, 387, 423, 438, 439, 454, 458, 469, 473, 495, 516, 519, 529, 531, 555, 557, 585], "q = (0, 0, 1/2)": [41, 41, 62, 62, 71, 71, 83, 83, 86, 86, 96, 96, 103, 103, 111, 111, 112, 112, 116, 116, 131, 131, 140, 140, 150, 150, 153, 153, 169, 169, 202, 202, 215, 215, 244, 244, 274, 274, 284, 284, 306, 306, 330, 330, 346, 346, 355, 355, 370, 370, 400, 400, 446, 446, 461, 461, 474, 474, 487, 487, 519, 519, 532, 532, 588, 588], "q = (1/2, 1/2, 1/2)": [50, 58, 58, 59, 70, 71, 76, 82, 84, 91, 93, 95, 98, 105, 111, 113, 115, 117, 124, 126, 129, 131, 138, 139, 142, 144, 158, 162, 164, 173, 188, 193, 205, 219, 248, 259, 266, 272, 282, 290, 300, 315, 324, 332, 332, 340, 356, 359, 368, 374, 393, 428, 436, 445, 459, 461, 469, 476, 486, 509, 509, 527, 537, 544, 569, 584], "q = (1/2, 1/2, 0)": [51, 53, 58, 65, 71, 77, 81, 82, 86, 87, 93, 97, 98, 101, 104, 105, 112, 113, 120, 123, 128, 132, 136, 139, 147, 149, 152, 155, 171, 175, 200, 203, 213, 215, 245, 245, 274, 277, 286, 290, 298, 310, 317, 326, 340, 343, 360, 362, 369, 372, 400, 401, 444, 450, 452, 458, 471, 472, 495, 506, 514, 514, 536, 540, 574, 593], "q = (1, 0, 1/2)": [67, 67, 73, 73, 78, 78, 81, 81, 88, 88, 99, 99, 99, 99, 106, 106, 119, 119, 123, 123, 131, 131, 136, 136, 143, 143, 146, 146, 174, 174, 191, 191, 213, 213, 238, 238, 282, 282, 291, 291, 298, 298, 328, 328, 332, 332, 360, 360, 375, 375, 400, 400, 442, 442, 464, 464, 478, 478, 510, 510, 529, 529, 532, 532, 567, 567]}, "dispersion_cm-1": {"(ζ, 0, 0)": {"ζ = 0": [0, 0, 0, 63, 68, 72, 81, 85, 88, 88, 93, 101, 103, 106, 106, 113, 115, 122, 123, 124, 129, 131, 138, 139, 147, 148, 153, 162, 166, 176, 187, 199, 214, 221, 243, 255, 265, 268, 282, 288, 302, 321, 324, 328, 332, 336, 352, 365, 368, 370, 385, 422, 434, 447, 461, 464, 467, 474, 483, 504, 515, 517, 535, 544, 546, 622], "ζ = 1/2*": [33, 47, 58, 69, 69, 81, 83, 85, 87, 88, 88, 95, 97, 101, 105, 109, 115, 117, 123, 124, 126, 131, 138, 140, 144, 144, 152, 153, 171, 173, 200, 204, 212, 218, 243, 247, 270, 280, 285, 291, 301, 308, 319, 333, 334, 341, 357, 362, 362, 377, 400, 401, 438, 448, 456, 461, 470, 472, 501, 502, 514, 515, 534, 551, 556, 600], "ζ = 1": [30, 54, 70, 74, 75, 76, 79, 82, 83, 84, 85, 93, 94, 103, 110, 111, 114, 123, 124, 127, 129, 130, 139, 140, 144, 145, 156, 158, 162, 180, 181, 199, 201, 218, 247, 263, 268, 270, 276, 278, 282, 324, 329, 344, 346, 346, 352, 355, 360, 381, 387, 423, 438, 439, 454, 458, 469, 473, 495, 516, 519, 529, 531, 555, 557, 585]}, "(0, ζ, 0)": {"ζ = 0": [0, 0, 0, 63, 68, 72, 81, 85, 88, 88, 93, 101, 103, 106, 106, 113, 115, 122, 123, 124, 129, 131, 138, 139, 147, 148, 153, 162, 166, 176, 187, 199, 214, 221, 243, 255, 265, 268, 282, 288, 302, 321, 324, 328, 332, 336, 352, 365, 368, 370, 385, 422, 434, 447, 461, 464, 467, 474, 483, 504, 515, 517, 535, 544, 546, 622], "ζ = 1/2*": [17, 44, 66, 69, 70, 76, 76, 84, 85, 86, 88, 97, 98, 103, 105, 107, 115, 115, 120, 130, 134, 136, 138, 139, 143, 151, 156, 160, 162, 180, 183, 198, 207, 220, 245, 258, 271, 272, 278, 280, 288, 323, 329, 335, 340, 343, 345, 365, 366, 375, 386, 422, 436, 447, 451, 462, 466, 479, 486, 509, 513, 522, 538, 541, 559, 604], "ζ = 1": [30, 54, 70, 74, 75, 76, 79, 82, 83, 84, 85, 93, 94, 103, 110, 111, 114, 123, 124, 127, 129, 130, 139, 140, 144, 145, 156, 158, 162, 180, 181, 199, 201, 218, 247, 263, 268, 270, 276, 278, 282, 324, 329, 344, 346, 346, 352, 355, 360, 381, 387, 423, 438, 439, 454, 458, 469, 473, 495, 516, 519, 529, 531, 555, 557, 585]}, "(0, 0, ζ)": {"ζ = 0": [0, 0, 0, 63, 68, 72, 81, 85, 88, 88, 93, 101, 103, 106, 106, 113, 115, 122, 123, 124, 129, 131, 138, 139, 147, 148, 153, 162, 166, 176, 187, 199, 214, 221, 243, 255, 265, 268, 282, 288, 302, 321, 324, 328, 332, 336, 352, 365, 368, 370, 385, 422, 434, 447, 461, 464, 467, 474, 483, 504, 515, 517, 535, 544, 546, 622], "ζ = 1/4*": [21, 33, 42, 62, 72, 74, 81, 83, 84, 89, 96, 97, 101, 104, 110, 111, 116, 120, 120, 123, 124, 134, 138, 139, 147, 150, 153, 155, 168, 173, 197, 199, 208, 222, 242, 252, 268, 275, 280, 293, 295, 314, 323, 335, 339, 341, 352, 363, 366, 372, 390, 412, 444, 445, 457, 467, 472, 475, 478, 500, 515, 521, 532, 536, 563, 612], "ζ = 1/2": [41, 41, 62, 62, 71, 71, 83, 83, 86, 86, 96, 96, 103, 103, 111, 111, 112, 112, 116, 116, 131, 131, 140, 140, 150, 150, 153, 153, 169, 169, 202, 202, 215, 215, 244, 244, 274, 274, 284, 284, 306, 306, 330, 330, 346, 346, 355, 355, 370, 370, 400, 400, 446, 446, 461, 461, 474, 474, 487, 487, 519, 519, 532, 532, 588, 588]}}, "density_of_states": {"bin_width_cm-1": 40, "percent_of_modes": [1, 9, 18, 15, 6, 4, 6, 6, 8, 5, 2, 8, 5, 5, 2, 0]}, "mean_frequency_cm-1": 256, "mean_frequency_by_element_cm-1": {"Ba": 107, "Zn": 144, "Ir": 183, "O": 362}, "debye_temperature_of_the_mean_frequency_K": 492, "widest_gap_cm-1": 12, "branch_groups": [{"branches": 34, "range_cm-1": [0, 224], "kinetic_energy_percent": {"Ba": 53, "O": 18, "Zn": 15, "Ir": 14}}, {"branches": 18, "range_cm-1": [236, 428], "kinetic_energy_percent": {"O": 92}}, {"branches": 14, "range_cm-1": [434, 622], "kinetic_energy_percent": {"O": 95}}], "zero_point_energy_meV_per_atom": 47.7, "vibrational_free_energy_meV_per_atom": {"50 K": 47, "100 K": 44, "200 K": 29, "298 K": 5, "600 K": -108, "1000 K": -315}, "vibrational_entropy_J_per_K_mol_atoms": {"50 K": 3.0, "100 K": 8.9, "200 K": 19.4, "298 K": 27.4, "600 K": 43.3, "1000 K": 55.7}, "isochoric_heat_capacity_J_per_K_mol_atoms": {"50 K": 5.7, "100 K": 11.7, "200 K": 18.4, "298 K": 21.3, "600 K": 23.9, "1000 K": 24.6}, "isochoric_specific_heat_at_298_K_J_per_g_K": 0.307, "mean_on_site_force_constant_N_per_m": {"Ba": 106, "Zn": 108, "Ir": 575, "O": 139}, "rms_displacement_along_one_axis_at_298_K_Å": {"Ba": 0.089, "Zn": 0.118, "Ir": 0.068, "O": 0.101}, "rms_displacement_along_one_axis_at_0_K_Å": {"Ba": 0.036, "Zn": 0.05, "Ir": 0.027, "O": 0.06}, "rms_displacement_by_axis_at_298_K_Å": {"Ba": {"a": 0.085, "b": 0.093, "c": 0.089}, "Zn": {"a": 0.075, "b": 0.126, "c": 0.143}, "Ir": {"a": 0.062, "b": 0.077, "c": 0.065}, "O": {"a": 0.096, "b": 0.103, "c": 0.104}}}, "structure": {"cell": {"a": 9.39, "b": 10.051, "c": 7.258, "beta": 93.29}, "sites": [["Ba", "4e", 0, 0.1159, 0.25], ["Ba", "8f", 0.1812, 0.4338, 0.3951], ["Zn", "4e", 0, 0.7593, 0.25], ["Ir", "4c", 0.25, 0.25, 0], ["O", "8f", 0.0725, 0.3458, 0.0619], ["O", "8f", 0.1213, 0.0985, 0.9094], ["O", "8f", 0.2012, 0.3141, 0.7306]], "relaxed_in": "r²SCAN", "starting_structure": "a guess, made by putting other elements into another crystal's structure, and relaxing or resizing it with learned potentials"}, "ground_state": {"method": "r²SCAN", "program": "dft", "energy_above_hull_meV_per_atom": 0, "magnetic_order": "ferromagnetic", "kind_of_order_is_decided_in_this_method": false}, "notes_on_the_results": {"notes": ["With so small a gap the electrons are smeared by 0.15 eV, as a metal's are, which can put some of them across it.", "The band gap in r²SCAN is too small for Born charges, so the LO–TO splitting is left out near Γ, and the top of each band of modes may be too low. So may the highest frequency, and any gap between the bands may be too wide or not be real.", "The zone's boundary is listed only where a wave doubles the cell. The softest mode there has 61% of its kinetic energy on Ba, 25% on O and 14% on Zn. O moves furthest.", "The forces are those of its calculated ferromagnetic order at 0 K.", "The remaining notes are on the crystal's structure and ground state.", "The crystal's relaxation began in space group R-3c with 22 atoms in the primitive cell, and didn't keep that symmetry.", "The magnetic order is undecided, since the lowest states are too close to rank with confidence.", "Without a U, the gap in r²SCAN of a compound with moments on an open d shell can be several times too narrow."]}, "run_times": {"this_property": ["r²SCAN single point, 181 runs (spin-polarised): from 31 s (22 atoms, 128 k-points) to 5.7 min (44 atoms, 144 k-points) on 16 vCPUs, summing to 6.3 h.", "phonopy, phonon spectrum and thermal properties from given force constants (22 atoms): 3 s on 4 vCPUs (AMD EPYC).", "phonopy, phonon density of states from given force constants (22 atoms): 2 s on 4 vCPUs (AMD EPYC).", "phonopy, phonon dispersion from given force constants (22 atoms): 2 s on 4 vCPUs (AMD EPYC).", "Together these used 102 vCPU-hours."]}}